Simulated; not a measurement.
{"series": "O replaced by 2 F, on a rearranged form of amorphous SiO₂ with F", "what_changes": "the coverage", "about": "These values are gathered from the members' own records, and the series may have further members that aren't given here. A pair of members is compared in the methods that have both. The methods disagree on it if two put it in opposite orders, each by more than any stated margin, and it's otherwise too close to tell if one is within that margin. Signs are counted likewise. A percentage is null where the mean size is within the margin. Agreement between methods doesn't show that they're right.", "quantities": [{"quantity": "the mean energy of O(surface) + 2 HF(g) → 2 F(surface) + H₂O(g), in eV", "methods_and_checks": ["r²SCAN+rVV10, on the lowest structures that a search on learned potentials and DFT's relaxations found. A mean or a change counts from the starting surface. RPBE, rev-vdW-DF2 and HSE06 are single points on the r²SCAN+rVV10 structures and lattice, and of those only rev-vdW-DF2 has dispersion. The cell keeps the untreated lattice, so a modified layer can be strained. Energies have no zero-point, thermal or spin–orbit terms, and none is a barrier. These values haven't been checked against measurements. The starting surface is a rearranged form, which a search with nothing added found below the surface as it was first made."], "members": [{"member": "0.7 per nm²", "note": "Back bonds broken in the cell, besides those of the atoms that were exchanged: 0. Added atoms that lie beneath a neighbour: 0. Added atoms that lie within the surface, under atoms that they aren't bonded to: 1. Atoms other than H, N, O, S and halogens that lie over 1.2 Å from the starting places that they best match: 1 Si (up to 1.5 Å).", "r²SCAN+rVV10": -1.36, "RPBE": -1.25, "rev-vdW-DF2": -1.24, "HSE06": -1.25}, {"member": "1.4 per nm²", "note": "Back bonds broken in the cell, besides those of the atoms that were exchanged: 0. Added atoms that lie beneath a neighbour: 0. Added atoms that lie within the surface, under atoms that they aren't bonded to: 2. Atoms other than H, N, O, S and halogens that lie over 1.2 Å from the starting places that they best match: 2 Si (up to 1.4 Å).", "r²SCAN+rVV10": -1.25, "RPBE": -1.13, "rev-vdW-DF2": -1.13, "HSE06": -1.13}, {"member": "2.1 per nm²", "note": "Back bonds broken in the cell, besides those of the atoms that were exchanged: 0. Added atoms that lie beneath a neighbour: 0. Added atoms that lie within the surface, under atoms that they aren't bonded to: 3. Atoms other than H, N, O, S and halogens that lie over 1.2 Å from the starting places that they best match: 3 Si (up to 1.4 Å).", "r²SCAN+rVV10": -1.14, "RPBE": -1.01, "rev-vdW-DF2": -1.02, "HSE06": -1.03}, {"member": "2.8 per nm²", "note": "Back bonds broken in the cell, besides those of the atoms that were exchanged: 0. Added atoms that lie beneath a neighbour: 1. Atoms other than H, N, O, S and halogens that lie over 1.2 Å from the starting places that they best match: 3 Si (up to 2.6 Å).", "r²SCAN+rVV10": -1.11, "RPBE": -0.89, "rev-vdW-DF2": -0.98, "HSE06": -0.94}, {"member": "4.1 per nm²", "note": "Back bonds broken in the cell, besides those of the atoms that were exchanged: 1. Added atoms that lie beneath a neighbour: 0. Atoms other than H, N, O, S and halogens that lie over 1.2 Å from the starting places that they best match: 6 Si (up to 2.5 Å). New bonds among the surface's own atoms: 1 Si–O.", "r²SCAN+rVV10": -1.01, "RPBE": -0.85, "rev-vdW-DF2": -0.9, "HSE06": -0.87}], "agreement": {"margin": 0.03, "all methods": {"on_each_member's_sign": {"agree": 5, "disagree": 0}, "on_each_pair's_order": {"agree": 9, "disagree": 0, "too_close_to_tell": 1}}, "RPBE against r²SCAN+rVV10": {"on_each_member's_sign": {"agree": 5, "disagree": 0}, "on_each_pair's_order": {"agree": 9, "disagree": 0, "too_close_to_tell": 1}, "mean_difference": 0.148, "mean_absolute_difference_as_percent_of_the_mean_size": 12.6, "mean_absolute_difference_in_changes_between_members_as_percent_of_their_mean_size": 31.0}, "rev-vdW-DF2 against r²SCAN+rVV10": {"on_each_member's_sign": {"agree": 5, "disagree": 0}, "on_each_pair's_order": {"agree": 9, "disagree": 0, "too_close_to_tell": 1}, "mean_difference": 0.12, "mean_absolute_difference_as_percent_of_the_mean_size": 10.2, "mean_absolute_difference_in_changes_between_members_as_percent_of_their_mean_size": 4.8}, "HSE06 against r²SCAN+rVV10": {"on_each_member's_sign": {"agree": 5, "disagree": 0}, "on_each_pair's_order": {"agree": 9, "disagree": 0, "too_close_to_tell": 1}, "mean_difference": 0.13, "mean_absolute_difference_as_percent_of_the_mean_size": 11.1, "mean_absolute_difference_in_changes_between_members_as_percent_of_their_mean_size": 17.9}}}, {"quantity": "the rise of the vacuum level over the slab's inside, in eV", "methods_and_checks": ["r²SCAN+rVV10, on the lowest structures that a search on learned potentials and DFT's relaxations found. A mean or a change counts from the starting surface. RPBE, rev-vdW-DF2 and HSE06 are single points on the r²SCAN+rVV10 structures and lattice, and of those only rev-vdW-DF2 has dispersion. The cell keeps the untreated lattice, so a modified layer can be strained. Energies have no zero-point, thermal or spin–orbit terms, and none is a barrier. These values haven't been checked against measurements. The starting surface is a rearranged form, which a search with nothing added found below the surface as it was first made. A rebuilt layer's shift of levels depends on the structure that its search ended in, which all the methods share. In 76 such layers a second search moved it by a mean 22% (0.24 eV) in r²SCAN+rVV10, and by up to 2 eV, with a change of sign. It moved 78 plain overlayers' shifts by a mean 4%, and seven of those by 0.05 to 0.5 eV."], "members": [{"member": "0.7 per nm²", "r²SCAN+rVV10": -0.01, "RPBE": -0.01, "rev-vdW-DF2": -0.01, "HSE06": -0.01}, {"member": "1.4 per nm²", "r²SCAN+rVV10": 0.02, "RPBE": 0.02, "rev-vdW-DF2": 0.02, "HSE06": 0.03}, {"member": "2.1 per nm²", "r²SCAN+rVV10": 0.05, "RPBE": 0.05, "rev-vdW-DF2": 0.05, "HSE06": 0.06}, {"member": "2.8 per nm²", "r²SCAN+rVV10": 0.03, "RPBE": 0.03, "rev-vdW-DF2": 0.03, "HSE06": 0.03}, {"member": "4.1 per nm²", "r²SCAN+rVV10": 0.11, "RPBE": 0.1, "rev-vdW-DF2": 0.1, "HSE06": 0.11}], "agreement": {"margin": 0.03, "all methods": {"on_each_member's_sign": {"agree": 2, "disagree": 0, "too_close_to_tell": 3}, "on_each_pair's_order": {"agree": 6, "disagree": 0, "too_close_to_tell": 4}}, "RPBE against r²SCAN+rVV10": {"on_each_member's_sign": {"agree": 2, "disagree": 0, "too_close_to_tell": 3}, "on_each_pair's_order": {"agree": 6, "disagree": 0, "too_close_to_tell": 4}, "mean_difference": -0.002, "mean_absolute_difference_as_percent_of_the_mean_size": 4.5, "mean_absolute_difference_in_changes_between_members_as_percent_of_their_mean_size": 7.4}, "rev-vdW-DF2 against r²SCAN+rVV10": {"on_each_member's_sign": {"agree": 2, "disagree": 0, "too_close_to_tell": 3}, "on_each_pair's_order": {"agree": 6, "disagree": 0, "too_close_to_tell": 4}, "mean_difference": -0.002, "mean_absolute_difference_as_percent_of_the_mean_size": 4.5, "mean_absolute_difference_in_changes_between_members_as_percent_of_their_mean_size": 7.4}, "HSE06 against r²SCAN+rVV10": {"on_each_member's_sign": {"agree": 2, "disagree": 0, "too_close_to_tell": 3}, "on_each_pair's_order": {"agree": 6, "disagree": 0, "too_close_to_tell": 4}, "mean_difference": 0.004, "mean_absolute_difference_as_percent_of_the_mean_size": 9.1, "mean_absolute_difference_in_changes_between_members_as_percent_of_their_mean_size": 11.1}}}, {"quantity": "the energy to take off SiF₄(g), in eV", "methods_and_checks": ["r²SCAN+rVV10. Each value is one local removal from the lowest structure that a search found, with ligands from within 5 Å. What stays behind was only relaxed, so a value is an upper bound, and can jump by several eV between members with the atom that was within reach and how well its hole heals. All the methods share those structures, so their agreement doesn't make such a jump a trend in etching. None has been checked against a measurement. RPBE, rev-vdW-DF2 and HSE06 are single points on the r²SCAN+rVV10 structures and lattice, and of those only rev-vdW-DF2 has dispersion. The cell keeps the untreated lattice, so a modified layer can be strained. Energies have no zero-point, thermal or spin–orbit terms, and none is a barrier."], "members": [{"member": "0.7 per nm²", "note": "Bonds cut: 2 Si–O and 2 Si–F. It had 2 of its 4 ligands, and took 2 from other atoms.", "r²SCAN+rVV10": 3.93, "RPBE": 3.35, "rev-vdW-DF2": 3.54, "HSE06": 3.85}, {"member": "1.4 per nm²", "note": "Bonds cut: 2 Si–O and 2 Si–F. It had 2 of its 4 ligands, and took 2 from other atoms.", "r²SCAN+rVV10": 6.8, "RPBE": 5.83, "rev-vdW-DF2": 6.37, "HSE06": 6.51}, {"member": "2.1 per nm²", "note": "Bonds cut: 2 Si–O and 2 Si–F. It had 2 of its 4 ligands, and took 2 from other atoms.", "r²SCAN+rVV10": 3.72, "RPBE": 3.04, "rev-vdW-DF2": 3.38, "HSE06": 3.53}, {"member": "2.8 per nm²", "note": "Bonds cut: 2 Si–O and 2 Si–F. It had 2 of its 4 ligands, and took 2 from other atoms.", "r²SCAN+rVV10": 3.77, "RPBE": 3.05, "rev-vdW-DF2": 3.43, "HSE06": 3.55}, {"member": "4.1 per nm²", "note": "Bonds cut: 2 Si–O and 2 Si–F. It had 2 of its 4 ligands, and took 2 from other atoms.", "r²SCAN+rVV10": 0.87, "RPBE": 0.38, "rev-vdW-DF2": 0.72, "HSE06": 0.57}], "agreement": {"margin": 0.03, "all methods": {"on_each_member's_sign": {"agree": 5, "disagree": 0}, "on_each_pair's_order": {"agree": 9, "disagree": 0, "too_close_to_tell": 1}}, "RPBE against r²SCAN+rVV10": {"on_each_member's_sign": {"agree": 5, "disagree": 0}, "on_each_pair's_order": {"agree": 9, "disagree": 0, "too_close_to_tell": 1}, "mean_difference": -0.688, "mean_absolute_difference_as_percent_of_the_mean_size": 18.0, "mean_absolute_difference_in_changes_between_members_as_percent_of_their_mean_size": 9.1}, "rev-vdW-DF2 against r²SCAN+rVV10": {"on_each_member's_sign": {"agree": 5, "disagree": 0}, "on_each_pair's_order": {"agree": 10, "disagree": 0}, "mean_difference": -0.33, "mean_absolute_difference_as_percent_of_the_mean_size": 8.6, "mean_absolute_difference_in_changes_between_members_as_percent_of_their_mean_size": 5.1}, "HSE06 against r²SCAN+rVV10": {"on_each_member's_sign": {"agree": 5, "disagree": 0}, "on_each_pair's_order": {"agree": 9, "disagree": 0, "too_close_to_tell": 1}, "mean_difference": -0.216, "mean_absolute_difference_as_percent_of_the_mean_size": 5.7, "mean_absolute_difference_in_changes_between_members_as_percent_of_their_mean_size": 4.5}}}]}